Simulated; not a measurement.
{"material": "Pm-3m TmMg(100) on I-42d ZnSiAs₂(100)", "family": "metals on semiconductors and insulators", "design": {"substrate": "ZnSiAs2", "film": "TmMg", "fit": 1}, "method": "One abrupt interface between two stoichiometric slabs in vacuum, at 0 K, with the film strained to the substrate. Indices are on the axes of each space group's standard setting. Each crystal was relaxed beforehand in r²SCAN+rVV10 in VASP. The learned potential PET-MAD ranked its faces and endings, and with D3 chose the arrangement, and but for magnetic metals and some other magnets set the film's thinning and inner displacements and each slab's far face, which DFT holds as they are. r²SCAN+rVV10 in our DFT code (PAW, 480 eV, dipole correction) relaxed up to 6 Å on each side of the interface, and the same atoms of each slab alone, for up to three pairs of endings. The values are those of the pair with the highest work of separation less the cost of its two cuts, which is the potential's less what the bare slabs gain in DFT. Band edges are those of the unstrained bulk crystals in HSE06, plus any spin–orbit shift from r²SCAN in VASP, lined up by the atoms' potentials in each slab's middle, and followed to the interface along any field there.", "check_against_measurements": {"summary": "The barriers were compared with published measurements on 249 pairs, whatever face was measured and with a pair's two barriers related by its measured gap, and were 0.45 eV off for electrons and 0.53 for holes (root mean square), with the largest misses on wide gaps. Their differences between two substrates under one metal beat predicting none, though for electrons only narrowly without the gaps of over 5 eV, but those between two metals on one substrate didn't: they were 0.44 eV off against 0.38, though 70% of those measured at 0.2 eV or more had the right sign. The works were compared with those of 62 pairs, mostly from liquid drops on ceramics or glass and then raised by 28% (the median by which the solid metals' calculated surface energies exceed their liquids' measured surface tensions), and were 0.76 J/m² too high on average, most of all on nitrides, SiC and diamond, and their differences were worse than predicting none (1.04 against 0.54 J/m²). The dipole is unchecked. Where two metals' barriers were calculated to differ by 0.65 eV or more, the measured difference was typically a third of that, so a ranking of metals is the calculation's, and may not hold in real contacts. The 25 electron barriers that were calculated at 0.6 eV or less, with 1.5 eV or more for holes, were 0.5 eV too low on average. About a fifth of the library was added after this comparison: most of its magnets, ordered alloys and semimetals, every crystal of over 24 atoms, and those with Pr, Nd or a noble gas. Eleven electron barriers with those metals, seven of them Cr's, were then 0.77 eV off, or 0.43 without Cr on BN, which was 2.2 eV too low. Three more were stopped unfinished.", "properties": {"electron barrier": {"bar": "missed, with an error in a change of substrate of 0.63 eV, against a bar of 0.40 and 1.31 for predicting no change", "least_change_taken_as_resolved": "0.65 eV"}, "hole barrier": {"bar": "missed, with an error in a change of substrate of 0.80 eV, against a bar of 0.40 and 1.71 for predicting no change", "least_change_taken_as_resolved": "0.8 eV"}}, "failed": {"a barrier's change between two metals on one substrate": "an error of 0.44 eV, against a bar of 0.40 and 0.38 for predicting no change", "work of separation": "an error in a change of 1.04 J/m², against a bar of 0.45 and 0.54 for predicting no change"}}, "warnings": ["The 4f electrons of Tm are held in the core, as for a trivalent atom, by pslibrary's PAW files with an added f projector that was set by agreement with VASP.", "Nothing tests how far the two crystals would react in time, or whether this interface could be grown. Other faces, endings or oxygen contents can give very different values."], "caution": "Some of these results are doubtful; see the notes after them.", "substrate": {"formula": "ZnSiAs2", "space_group": "I-42d", "lattice_lengths_A": [5.592, 5.592, 10.902], "face": "(100)", "cells_in_the_ending": 1, "outer_planes_before_relaxing": "As₂, Zn₂Si₂ at 1.4 Å, As₄ at 2.8 Å (the cut goes through a plane of As₄, and leaves it partly filled, with As₂)", "on_the_relaxed_bare_face": "each element's outermost atom lies at a depth of 0.0 Å for As, 1.5 Å for Si and 1.6 Å for Zn", "hse06_gap_eV": 1.69, "r2scan_rvv10_gap_without_spin_orbit_coupling_eV": 1.37, "spin_orbit_coupling_included": true, "bare_ionisation_energy_eV": 5.29, "bare_electron_affinity_eV": 3.59}, "film": {"formula": "TmMg", "space_group": "Pm-3m", "lattice_lengths_A": [3.736, 3.736, 3.736], "face": "(100)", "cells_in_the_ending": 1, "outer_planes_before_relaxing": "Tm, Mg at 1.9 Å", "on_the_relaxed_bare_face": "each element's outermost atom lies at a depth of 0.0 Å for Tm and 1.8 Å for Mg", "note": "The lattice lengths are the unstrained crystal's, and the bare levels the strained film's.", "bare_work_function_eV": 3.13}, "fit": "9 cells of TmMg(100) on 2 of ZnSiAs₂(100), with [001] along [001], in 121.9 Å² and 200 atoms; the film is strained by −0.2% and −2.7% in the plane and +2.0% along its normal", "values": {"electron_barrier_eV": 1.0, "hole_barrier_eV": 0.69, "work_of_separation_J_per_m2": 2.77, "shortest_distance_across_A": 2.58, "interface_dipole_eV": -1.47}, "standard_errors": {}, "definitions": {"electron_barrier_eV": "The substrate's conduction edge less the Fermi level.", "hole_barrier_eV": "The Fermi level less the substrate's valence edge.", "work_of_separation_J_per_m2": "The energy to part the interface into two relaxed slabs, with the film still strained.", "shortest_distance_across_A": "The shortest distance between an atom of the substrate and one of the film.", "interface_dipole_eV": "How far joining raises the film's levels against the substrate's, from where a common vacuum level puts them."}, "search": ["the learned potential PET-MAD, with D3's dispersion, relaxed 32 placings of 2 pairs of endings, and has a work of separation of 2.81 J/m² for this one", "ZnSiAs₂ ends, before relaxing and in one cell of its face, in As₂, Zn₂Si₂ at 1.4 Å, As₄ at 2.8 Å (the cut goes through a plane of As₄, and leaves it partly filled, with As₂)", "TmMg ends, before relaxing and in one cell of its face, in Tm, Mg at 1.9 Å", "the potential has no spin, and was given Y in place of Tm"], "other_endings": [], "bonding": "shortest distance across 2.58 Å (Mg–As, the film's atom first); contacts within 1.17 times their covalent radii and 0.7 Å of both atoms' shortest: Mg–As 2.5 per nm² at 2.58–2.72 Å, Tm–As 16.4 per nm² at 2.67–3.23 Å, Tm–Si 6.6 per nm² at 2.69–3.06 Å, Tm–Zn 8.2 per nm² at 2.84–3.35 Å", "structure": {"cell_A": [[0.0, 10.902, 0.0], [-11.184, 0.0, 0.0], [0.0, 0.0, 51.2]], "symbols": "As As Zn Zn Si Si As As As As Zn Zn Si Si As As As As Zn Zn Si Si As As As As Zn Zn Si Si As As As As Zn Zn Si Si As As As As Zn Zn Si Si As As As As Zn Zn Si Si As As As As Zn Zn Si Si As As As As Zn Zn Si Si As As As As Zn Zn Si Si As As As As Zn Zn Si Si As As As As Zn Zn Si Si As As As As Zn Zn Si Si As As As As Zn Zn Si Si As As As As Zn Zn Si Si As As As As Zn Zn Si Si As As Mg Tm Mg Tm Mg Tm Mg Tm Mg Tm Mg Tm Mg Tm Mg Tm Mg Tm Mg Tm Mg Tm Mg Tm Mg Tm Mg Tm Mg Tm Mg Tm Mg Tm Mg Tm Mg Tm Mg Tm Mg Tm Mg Tm Mg Tm Mg Tm Mg Tm Mg Tm Mg Tm Mg Tm Mg Tm Mg Tm Mg Tm Mg Tm Mg Tm Mg Tm Mg Tm Mg Tm", "substrate_atoms": 128, "positions_from_the_learned_potential_A": [[-4.5, 0.59, 6.83], [-0.77, 9.71, 6.99], [-3.48, 6.35, 8.62], [-10.82, 2.21, 8.49], [-2.74, 10.7, 8.31], [-10.79, 8.13, 8.46], [-4.05, 9.56, 9.9], [-1.28, 6.88, 9.63], [-1.57, 1.4, 9.65], [-4.2, 4.14, 9.66], [-0.06, 0.07, 11.1], [-2.71, 8.11, 11.19], [-0.05, 5.44, 11.06], [-2.82, 2.78, 11.08], [-1.4, 4.09, 12.43], [-4.12, 1.36, 12.5], [-4.26, 6.81, 12.5], [-1.4, 9.54, 12.57], [-2.8, 5.45, 13.9], [-0.0, 2.73, 13.9], [-2.8, 10.9, 13.9], [-0.0, 8.18, 13.9], [-4.19, 9.54, 15.23], [-1.33, 6.81, 15.3], [-1.47, 1.36, 15.3], [-4.19, 4.09, 15.37], [-0.0, 10.9, 16.69], [-2.8, 8.18, 16.69], [-0.0, 5.45, 16.69], [-2.8, 2.73, 16.69], [-1.4, 4.09, 18.02], [-4.12, 1.36, 18.09], [-4.26, 6.81, 18.09], [-1.4, 9.54, 18.16], [-2.8, 5.45, 19.49], [-0.0, 2.73, 19.49], [-2.8, 10.9, 19.49], [-0.0, 8.18, 19.49], [-4.19, 9.54, 20.82], [-1.33, 6.81, 20.89], [-1.47, 1.36, 20.89], [-4.19, 4.09, 20.96], [-0.0, 10.9, 22.29], [-2.8, 8.18, 22.29], [-0.0, 5.45, 22.29], [-2.8, 2.73, 22.29], [-1.35, 4.03, 23.63], [-4.13, 1.36, 23.68], [-4.21, 6.76, 23.65], [-1.39, 9.55, 23.71], [-2.77, 5.38, 25.03], [-0.05, 2.74, 25.28], [-2.79, 10.89, 25.05], [-11.15, 8.2, 25.0], [-4.19, 9.52, 26.33], [-1.44, 7.0, 26.37], [-1.73, 1.33, 26.67], [-4.13, 4.04, 26.58], [-5.76, 10.68, 27.79], [-2.48, 8.65, 27.93], [-5.61, 5.41, 27.84], [-3.78, 2.03, 27.91], [-0.55, 2.66, 29.96], [-4.18, 6.79, 29.27], [-10.1, 0.59, 6.83], [-6.36, 9.71, 6.99], [-9.07, 6.35, 8.62], [-5.23, 2.21, 8.49], [-8.33, 10.7, 8.31], [-5.19, 8.13, 8.46], [-9.64, 9.56, 9.9], [-6.87, 6.88, 9.63], [-7.16, 1.4, 9.65], [-9.79, 4.14, 9.66], [-5.65, 0.07, 11.1], [-8.3, 8.11, 11.19], [-5.64, 5.44, 11.06], [-8.41, 2.78, 11.08], [-6.99, 4.09, 12.43], [-9.72, 1.36, 12.5], [-9.86, 6.81, 12.5], [-6.99, 9.54, 12.57], [-8.39, 5.45, 13.9], [-5.59, 2.73, 13.9], [-8.39, 10.9, 13.9], [-5.59, 8.18, 13.9], [-9.79, 9.54, 15.23], [-6.92, 6.81, 15.3], [-7.06, 1.36, 15.3], [-9.79, 4.09, 15.37], [-5.59, 10.9, 16.69], [-8.39, 8.18, 16.69], [-5.59, 5.45, 16.69], [-8.39, 2.73, 16.69], [-6.99, 4.09, 18.02], [-9.72, 1.36, 18.09], [-9.86, 6.81, 18.09], [-6.99, 9.54, 18.16], [-8.39, 5.45, 19.49], [-5.59, 2.73, 19.49], [-8.39, 10.9, 19.49], [-5.59, 8.18, 19.49], [-9.79, 9.54, 20.82], [-6.92, 6.81, 20.89], [-7.06, 1.36, 20.89], [-9.79, 4.09, 20.96], [-5.59, 10.9, 22.29], [-8.39, 8.18, 22.29], [-5.59, 5.45, 22.29], [-8.39, 2.73, 22.29], [-7.02, 4.13, 23.64], [-9.76, 1.38, 23.74], [-9.82, 6.79, 23.68], [-6.96, 9.51, 23.7], [-8.41, 5.47, 25.2], [-5.6, 2.75, 25.05], [-8.33, 10.9, 25.03], [-5.53, 8.14, 24.99], [-9.72, 9.51, 26.4], [-6.84, 6.91, 26.45], [-7.12, 1.4, 26.47], [-9.91, 4.25, 26.72], [-10.8, 0.41, 27.79], [-7.62, 8.8, 27.83], [-0.33, 5.75, 27.96], [-9.02, 2.24, 27.68], [-7.81, 2.91, 29.68], [-8.17, 7.05, 29.79], [-7.82, 10.24, 44.37], [-9.69, 8.42, 42.33], [-7.82, 10.24, 40.35], [-9.69, 8.42, 38.39], [-7.82, 10.24, 36.49], [-9.72, 8.45, 34.65], [-7.86, 10.23, 32.53], [-10.55, 8.43, 29.01], [-7.82, 2.97, 44.37], [-9.69, 1.15, 42.33], [-7.82, 2.97, 40.35], [-9.69, 1.15, 38.39], [-7.82, 2.97, 36.49], [-9.72, 1.13, 34.51], [-7.98, 2.94, 32.44], [-9.66, 0.95, 30.39], [-7.82, 6.6, 44.37], [-9.69, 4.79, 42.33], [-7.82, 6.6, 40.35], [-9.69, 4.78, 38.39], [-7.82, 6.6, 36.49], [-9.67, 4.78, 34.54], [-8.11, 6.82, 32.43], [-9.92, 4.82, 29.95], [-4.1, 10.24, 44.37], [-5.96, 8.42, 42.33], [-4.09, 10.24, 40.35], [-5.96, 8.42, 38.39], [-4.1, 10.24, 36.49], [-5.93, 8.42, 34.4], [-3.96, 10.34, 32.37], [-5.96, 8.73, 30.31], [-4.1, 2.97, 44.37], [-5.96, 1.15, 42.33], [-4.09, 2.97, 40.35], [-5.96, 1.15, 38.39], [-4.1, 2.97, 36.49], [-5.93, 1.17, 34.4], [-3.94, 3.09, 32.4], [-5.58, 1.39, 30.26], [-4.1, 6.6, 44.37], [-5.96, 4.79, 42.33], [-4.09, 6.6, 40.35], [-5.96, 4.78, 38.39], [-4.1, 6.6, 36.49], [-6.04, 4.78, 34.44], [-4.14, 6.41, 32.52], [-6.24, 5.04, 30.52], [-0.37, 10.24, 44.37], [-2.23, 8.42, 42.33], [-0.37, 10.24, 40.35], [-2.23, 8.42, 38.39], [-0.37, 10.24, 36.49], [-2.24, 8.4, 34.48], [-0.24, 9.98, 32.34], [-2.28, 8.08, 30.8], [-0.37, 2.97, 44.37], [-2.23, 1.15, 42.33], [-0.37, 2.97, 40.35], [-2.23, 1.15, 38.39], [-0.37, 2.97, 36.49], [-2.2, 1.12, 34.48], [-0.4, 3.08, 32.49], [-2.09, 0.39, 29.59], [-0.37, 6.6, 44.37], [-2.23, 4.79, 42.33], [-0.37, 6.6, 40.35], [-2.23, 4.78, 38.39], [-0.37, 6.6, 36.49], [-2.22, 4.81, 34.58], [-0.2, 6.52, 32.52], [-2.62, 4.35, 29.32]], "relaxed_positions_A": [[-4.5, 0.59, 6.83], [-0.77, 9.71, 6.99], [-3.48, 6.35, 8.62], [-10.82, 2.21, 8.49], [-2.74, 10.7, 8.31], [-10.79, 8.13, 8.46], [-4.05, 9.56, 9.9], [-1.28, 6.88, 9.63], [-1.57, 1.4, 9.65], [-4.2, 4.14, 9.66], [-0.06, 0.07, 11.1], [-2.71, 8.11, 11.19], [-0.05, 5.44, 11.06], [-2.82, 2.78, 11.08], [-1.4, 4.09, 12.43], [-4.12, 1.36, 12.5], [-4.26, 6.81, 12.5], [-1.4, 9.54, 12.57], [-2.8, 5.45, 13.9], [0.0, 2.73, 13.9], [-2.8, 10.9, 13.9], [0.0, 8.18, 13.9], [-4.19, 9.54, 15.23], [-1.33, 6.81, 15.3], [-1.47, 1.36, 15.3], [-4.19, 4.09, 15.37], [0.0, 10.9, 16.69], [-2.8, 8.18, 16.69], [0.0, 5.45, 16.69], [-2.8, 2.73, 16.69], [-1.4, 4.09, 18.02], [-4.12, 1.36, 18.09], [-4.26, 6.81, 18.09], [-1.4, 9.54, 18.16], [-2.8, 5.45, 19.49], [0.0, 2.73, 19.49], [-2.8, 10.9, 19.49], [0.0, 8.18, 19.49], [-4.19, 9.54, 20.82], [-1.33, 6.81, 20.89], [-1.47, 1.36, 20.89], [-4.19, 4.09, 20.96], [0.0, 10.9, 22.29], [-2.8, 8.18, 22.29], [0.0, 5.45, 22.29], [-2.8, 2.73, 22.29], [-1.36, 4.04, 23.62], [-4.12, 1.37, 23.69], [-4.21, 6.76, 23.64], [-1.38, 9.55, 23.72], [-2.76, 5.4, 25.05], [-0.06, 2.76, 25.29], [-2.79, 10.88, 25.06], [-11.16, 8.19, 25.03], [-4.2, 9.53, 26.36], [-1.46, 7.01, 26.39], [-1.71, 1.31, 26.67], [-4.13, 4.03, 26.63], [-5.75, 10.71, 27.85], [-2.41, 8.72, 27.95], [-5.6, 5.42, 27.88], [-3.77, 2.0, 27.92], [-0.55, 2.73, 29.86], [-4.13, 6.76, 29.38], [-10.1, 0.59, 6.83], [-6.36, 9.71, 6.99], [-9.07, 6.35, 8.62], [-5.23, 2.21, 8.49], [-8.33, 10.7, 8.31], [-5.19, 8.13, 8.46], [-9.64, 9.56, 9.9], [-6.87, 6.88, 9.63], [-7.16, 1.4, 9.65], [-9.79, 4.14, 9.66], [-5.65, 0.07, 11.1], [-8.3, 8.11, 11.19], [-5.64, 5.44, 11.06], [-8.41, 2.78, 11.08], [-6.99, 4.09, 12.43], [-9.72, 1.36, 12.5], [-9.86, 6.81, 12.5], [-6.99, 9.54, 12.57], [-8.39, 5.45, 13.9], [-5.59, 2.73, 13.9], [-8.39, 10.9, 13.9], [-5.59, 8.18, 13.9], [-9.79, 9.54, 15.23], [-6.92, 6.81, 15.3], [-7.06, 1.36, 15.3], [-9.79, 4.09, 15.37], [-5.59, 10.9, 16.69], [-8.39, 8.18, 16.69], [-5.59, 5.45, 16.69], [-8.39, 2.73, 16.69], [-6.99, 4.09, 18.02], [-9.72, 1.36, 18.09], [-9.86, 6.81, 18.09], [-6.99, 9.54, 18.16], [-8.39, 5.45, 19.49], [-5.59, 2.73, 19.49], [-8.39, 10.9, 19.49], [-5.59, 8.18, 19.49], [-9.79, 9.54, 20.82], [-6.92, 6.81, 20.89], [-7.06, 1.36, 20.89], [-9.79, 4.09, 20.96], [-5.59, 10.9, 22.29], [-8.39, 8.18, 22.29], [-5.59, 5.45, 22.29], [-8.39, 2.73, 22.29], [-7.02, 4.12, 23.64], [-9.76, 1.38, 23.74], [-9.83, 6.79, 23.69], [-6.97, 9.52, 23.71], [-8.41, 5.44, 25.21], [-5.62, 2.73, 25.07], [-8.33, 10.9, 25.05], [-5.52, 8.16, 24.98], [-9.71, 9.49, 26.45], [-6.8, 6.88, 26.42], [-7.15, 1.4, 26.49], [-9.92, 4.25, 26.74], [-10.85, 0.32, 27.87], [-7.63, 8.72, 27.81], [-0.29, 5.82, 27.99], [-9.05, 2.24, 27.72], [-7.8, 2.9, 29.68], [-8.12, 7.03, 29.78], [-7.85, 10.26, 44.14], [-9.71, 8.44, 42.1], [-7.85, 10.26, 40.12], [-9.71, 8.44, 38.16], [-7.85, 10.26, 36.26], [-9.75, 8.47, 34.5], [-7.89, 10.24, 32.46], [-10.49, 8.47, 29.16], [-7.85, 2.99, 44.14], [-9.71, 1.17, 42.1], [-7.85, 2.99, 40.12], [-9.71, 1.17, 38.16], [-7.85, 2.99, 36.26], [-9.72, 1.15, 34.43], [-8.0, 2.96, 32.4], [-9.74, 1.03, 30.39], [-7.85, 6.62, 44.14], [-9.71, 4.81, 42.1], [-7.85, 6.62, 40.12], [-9.71, 4.81, 38.16], [-7.85, 6.62, 36.26], [-9.69, 4.79, 34.44], [-8.04, 6.79, 32.42], [-9.88, 4.84, 29.92], [-4.12, 10.26, 44.14], [-5.99, 8.44, 42.1], [-4.12, 10.26, 40.12], [-5.99, 8.44, 38.16], [-4.12, 10.26, 36.26], [-5.95, 8.44, 34.31], [-4.0, 10.36, 32.34], [-5.92, 8.71, 30.29], [-4.12, 2.99, 44.14], [-5.99, 1.17, 42.1], [-4.12, 2.99, 40.12], [-5.99, 1.17, 38.16], [-4.12, 2.99, 36.26], [-5.95, 1.19, 34.3], [-3.96, 3.11, 32.32], [-5.61, 1.35, 30.28], [-4.12, 6.62, 44.14], [-5.99, 4.81, 42.1], [-4.12, 6.62, 40.12], [-5.99, 4.81, 38.16], [-4.12, 6.62, 36.26], [-6.04, 4.79, 34.33], [-4.15, 6.46, 32.43], [-6.23, 5.02, 30.5], [-0.39, 10.26, 44.14], [-2.26, 8.44, 42.1], [-0.39, 10.26, 40.12], [-2.26, 8.44, 38.16], [-0.39, 10.26, 36.26], [-2.26, 8.41, 34.37], [-0.33, 10.13, 32.37], [-2.28, 8.21, 30.78], [-0.39, 2.99, 44.14], [-2.26, 1.17, 42.1], [-0.39, 2.99, 40.12], [-2.26, 1.17, 38.16], [-0.39, 2.99, 36.26], [-2.24, 1.16, 34.4], [-0.4, 3.09, 32.41], [-2.1, 0.44, 29.6], [-0.39, 6.62, 44.14], [-2.26, 4.81, 42.1], [-0.39, 6.62, 40.12], [-2.26, 4.81, 38.16], [-0.39, 6.62, 36.26], [-2.25, 4.84, 34.47], [-0.26, 6.52, 32.42], [-2.59, 4.38, 29.2]], "largest_force_eV_per_A": 0.058}, "notes_on_the_results": {"known_limit": "Against measurements of liquid metals on crystals with a gap, this method's works of separation did worse than predicting no change. They are those of ideal, clean faces, and can be many times the measured ones, above all on diamond, SiC and nitrides. Where our DFT code holds a lanthanide's 4f shell in the core, it uses pslibrary's PAW files with an added f projector. That projector was set by agreement with VASP, so a repeat in VASP isn't wholly independent. Our DFT code often warns that a k-mesh, which is shifted off Γ, lacks the crystal's symmetry. For 107 bulk crystals with that warning, the HSE06 gaps were within 0.1 eV of VASP's. Its effect on the slabs is untested. ", "warnings": ["ZnSiAs₂'s bare levels, and so the dipole, are those of its partly filled plane, and may be far from a real surface's. So may the line-up, where the crystals hardly bond.", "The joined cell has rearranged, moving an atom of As in ZnSiAs₂ by 1.8 Å and an atom of Tm in TmMg by 1.6 Å, and another search could end elsewhere.", "The crystals have begun to react or mix, and the values include that. These atoms have lost at least half of their shortest bonds to their own crystal, and are bonded to the other: 3 As of ZnSiAs₂ (from Si to Mg) and 1 Si of ZnSiAs₂ (from As to Tm)."]}, "run_times": ["structure search with the learned potential PET-MAD and D3 (200 atoms): 473 s on 16 vCPUs (AMD EPYC).", "r²SCAN+rVV10 potentials and edges of a bulk crystal in our DFT code (8 atoms): 8 s on 16 vCPUs (AMD EPYC).", "HSE06 band edges of a bulk crystal in our DFT code (8 atoms): 18 s on 16 vCPUs (Intel Xeon).", "r²SCAN+rVV10 relaxation of a slab in our DFT code, 3 runs (72 to 200 atoms): 70 to 736 s each on 16 vCPUs (Intel Xeon).", "r²SCAN+rVV10 single point of a slab in our DFT code (200 atoms): 539 s on 60 vCPUs (AMD EPYC).", "r²SCAN+rVV10 single point of a slab in our DFT code, 2 runs (72 to 128 atoms): 93 to 872 s each on 16 vCPUs (Intel Xeon)."]}